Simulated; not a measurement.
{"reaction": "RuCl2(CO)3 + Zn(C2H5)2 → Ru(C2H5)Cl(CO)3 + Zn(C2H5)Cl", "what": "Exchange of ligands in the gas: Cl on Ru changes places with C2H5 on the Zn of Zn(C2H5)2.", "about": "One reaction of two uncharged molecules in the gas. The first is a precursor for atomic layer or chemical vapour deposition, a fragment of one or the product of its earlier exchanges, and the other a co-reactant, etchant, by-product or radical that it may meet. Such reactions run where doses overlap, and are only analogues of those on a surface. The reaction was listed by rule, so the same pair may react faster in another way, and its molecules may never have been made. Each is taken as a monomer, though some, such as BH3 and many of Al's, dimerise. Formulas show which atoms are joined, and no multiple bonds.", "method": {"program": "PySCF 2.15.1, in Gaussian basis sets with density fitting. Elements beyond Kr have scalar-relativistic core potentials, and lighter ones no relativity.", "search": "The learned potential OrbMol-v2 searched each molecule's shapes, conformers and spins. It sought the path from random guesses with the bonds half made, and by drawing the free molecules together, and followed each saddle down on both sides. Isomers of one complex are taken to interconvert freely.", "structures": "The lowest few forms of each molecule and the lowest path's saddles were relaxed in ωB97X-D3(BJ), in def2-TZVP with def2-SVP on C and H. So were that path's intermediates, and the reactants' complex and the deepest one where the potential binds them by over 34 kJ/mol, in one whole spin. That functional also gave the harmonic vibrations (by finite differences), the dipoles, the Mayer bond orders and the Hirshfeld charges, whose free atoms are spherical, spin-restricted Hartree–Fock ones.", "energies": "Single points on those structures in def2-TZVPD, with no counterpoise correction. ωB97M-V is the main method, and each molecule has the spin that is lowest in it. Open shells are unrestricted, and so is a singlet saddle, pair's complex or molecule with a partly filled d shell, where ωB97X-D3(BJ) finds that lower. Those states were tested for stability only in that functional, from which the others start. The d⁰ molecules of Cr, Ru and Os were tested too, unless a doubt says otherwise, but are taken as open shells only where all four functionals prefer that by 8 kJ/mol or more, since exact exchange favours it. Other singlet molecules are restricted and untested. r²SCAN has no exact exchange, and usually puts barriers too low. Spin–orbit coupling is left out, but for the levels of free O, OH and halogen atoms, which are from separate first-order PBE0 runs in our DFT code.", "CCSD(T)": "On restricted Hartree–Fock orbitals with a frozen core, in def2-TZVPP, plus MP2's change on going to def2-QZVPP. It isn't extrapolated to a complete basis. Transition metals' outer s and p shells, and the d shells of Ga to Br and In to I, are correlated in these valence bases with no counterpoise correction, which overbinds their saddles and complexes (by up to 26 kJ/mol, or 39%, in a few tests in MP2).", "thermal_terms": "Ideal gases at 1 bar, of rigid rotors with unscaled harmonic vibrations, each in one conformer. The entropy of modes under about 100 cm⁻¹ is damped by Grimme's formula. All the methods share these terms.", "rates": "Transition-state theory from the free reactants over each saddle, with Eckart's tunnelling. That is in series with their meeting, as hard spheres 5 Å across, and with the products' parting, by detailed balance with such a meeting (or for a single product, with its falling apart at kT/h). They're forward rates, in the limit of high pressure, with any complex in a steady state. An error of 10 kJ/mol changes one eightfold at 300 °C. The shared entropies' error can be tenfold too, and isn't in the spread."}, "known_errors": ["Against measurements on small molecules, ωB97M-V missed three of our five marks. Its reaction enthalpies are off by 7 kJ/mol on average (8%) in 27 cases with no transition metal, which passed, and by 20 (24%) in 14 with one, which missed. Its 16 rates of abstraction are off threefold on average, which passed. Its 12 other rates are off twentyfold, and their changes between like cases by 106%, which missed. The worst are its only two of transition metals: Ti(NMe2)4 with NH3 is ten million times too slow, for no known reason, and Fe(CO)4 with H2, which changes spin, 20,000 times too fast. Its 20 activation energies are off by 7 kJ/mol (42%), which missed. In that order CCSD(T), which lacks that Ti case, is off by 6%, 16%, elevenfold, eightfold and 21%. Four more cases have no calculated rate. Nearly all the rates are of silanes and germanes, and none is of Mo, W, Ru, Rh or Ir, nor of an exchange between centres, a silylation, an addition to an oxo or a transfer of O.", "In 47 random cases with a rate, most of them small, a separate search from other random starts gave one over ten times higher in 1 (2%), by 300,000 times, and over ten times lower in 2.", "DFT refines only the potential's lowest saddle for a stage, unless that fails. "], "molecules": {"RuCl2(CO)3": {"spin": "singlet", "reacting_bonds": ["Ru–Cl 2.31 Å, order 0.95"], "charges_e": ["Ru +0.39"], "dipole_D": 5.61, "symmetry_number": 1}, "Zn(C2H5)2": {"spin": "singlet", "reacting_bonds": ["Zn–C 1.96 Å, order 0.97"], "charges_e": ["Zn +0.48"], "dipole_D": 0.13, "symmetry_number": 2}, "Ru(C2H5)Cl(CO)3": {"spin": "singlet", "reacting_bonds": ["Ru–C 2.09 Å, order 0.81"], "charges_e": ["Ru +0.32"], "dipole_D": 4.21, "symmetry_number": 1}, "Zn(C2H5)Cl": {"spin": "singlet", "reacting_bonds": ["Zn–Cl 2.11 Å, order 1.02"], "charges_e": ["Zn +0.50"], "dipole_D": 2.61, "symmetry_number": 1}}, "reaction_enthalpy_at_298_K_kJ_mol": {"ωB97M-V": -116.0, "PW6B95-D3(BJ)": -110.3, "PBE0-D3(BJ)": -107.3, "r²SCAN-D4": -104.9, "CCSD(T)": -123.4, "range": "18.5 kJ/mol, 16% of their mean size", "signs": "agree"}, "of_which_zero_point_kJ_mol": 2.9, "reaction_entropy_at_298_K_J_mol_K": -23.8, "ωB97M-V_reaction_free_energy_at_1_bar_kJ_mol": {"100 °C": -107.6, "200 °C": -105.9, "300 °C": -104.2, "400 °C": -102.6}, "paths": [{"whole_spin": "singlet", "tries": 88, "path": "The lowest found. A lower one may exist.", "stages": [{"no_barrier": "On the potential the free reactants can fall together into the products' complex with no barrier. ωB97X-D3(BJ) single points at 19 places on that approach, from +5 to -236 kJ/mol over those molecules in their lowest spins, show none over 4 kJ/mol, though one between two of them wouldn't show, and that functional and basis tend to bind more than ωB97M-V does."}], "lowest_complexes_found": [{"what": "the products' complex", "enthalpy_over_the_free_reactants_at_298_K_kJ_mol": {"ωB97M-V": -227.7, "PW6B95-D3(BJ)": -220.6, "PBE0-D3(BJ)": -213.8, "r²SCAN-D4": -211.9, "range": "15.8 kJ/mol, 7% of their mean size", "signs": "agree"}, "entropy_at_298_K_J_mol_K": -193.2, "parting": ["Ru–Cl 2.46 Å, order 0.55", "Zn–C 2.85 Å, order 0.06"], "forming": ["Ru–C 2.14 Å, order 0.86", "Zn–Cl 2.31 Å, order 0.54"], "other_bonds_between_the_two": ["Cl–Zn 2.33 Å, order 0.51"], "charge_on_the_first_reactants_atoms_e": -0.05}, {"what": "the reactants' complex", "enthalpy_over_the_free_reactants_at_298_K_kJ_mol": {"ωB97M-V": -65.8, "PW6B95-D3(BJ)": -53.3, "PBE0-D3(BJ)": -54.9, "r²SCAN-D4": -55.8, "range": "12.5 kJ/mol, 22% of their mean size", "signs": "agree"}, "entropy_at_298_K_J_mol_K": -193.1, "parting": ["Ru–Cl 2.37 Å, order 0.79", "Zn–C 1.99 Å, order 0.89"], "forming": ["Ru–C 3.46 Å, order 0.00", "Zn–Cl 2.63 Å, order 0.24"], "other_bonds_between_the_two": ["Ru–C 2.69 Å, order 0.20", "Ru–H 1.89 Å, order 0.20"], "charge_on_the_first_reactants_atoms_e": 0.04}]}], "rates": {"no_saddle": "The methods enter only by the reaction's free energy, so their agreement says nothing of the rate's error.", "°C": [100, 200, 300, 400], "log10_rate_constant_cm3_per_molecule_and_s": {"hard spheres": [-9.6, -9.6, -9.5, -9.5]}, "ωB97M-V_log10_chance_per_collision": [0.0, 0.0, 0.0, 0.0], "ωB97M-V_limited_at_300_°C_by": "the reactants' meeting, so this is only a ceiling, and the need to line up can make the real rate far lower"}, "run_times": ["search over shapes, conformers and spins, with the learned potential OrbMol-v2, 4 runs (9 to 15 atoms): 19 to 77 s each on 4 vCPUs (AMD EPYC, Intel Xeon).", "ωB97X-D3(BJ) relaxations and vibrations, and single points in four functionals, in PySCF, 3 runs (9 to 15 atoms): 303 to 2,779 s each on 8 vCPUs (AMD EPYC).", "ωB97X-D3(BJ) relaxations and vibrations, and single points in four functionals, in PySCF (9 atoms): 205 s on 4 vCPUs (AMD EPYC).", "search for a reaction's path, with the learned potential OrbMol-v2 (24 atoms): 1,084 s on 16 vCPUs (AMD EPYC).", "ωB97X-D3(BJ) single points along a path, in PySCF (24 atoms): 2,318 s on 16 vCPUs (AMD EPYC).", "ωB97X-D3(BJ) relaxation of a complex, its vibrations, and single points in four functionals, in PySCF, 2 runs (24 atoms): 6,711 to 7,230 s each on 16 vCPUs (AMD EPYC).", "CCSD(T) in a triple-zeta basis, and MP2 in that and a quadruple-zeta one, in PySCF, 2 runs (9 to 15 atoms): 1,568 to 2,289 s each on 16 vCPUs (AMD EPYC).", "CCSD(T) in a triple-zeta basis, and MP2 in that and a quadruple-zeta one, in PySCF (15 atoms): 4,805 s on 32 vCPUs (AMD EPYC).", "CCSD(T) in a triple-zeta basis, and MP2 in that and a quadruple-zeta one, in PySCF (9 atoms): 350 s on 8 vCPUs (AMD EPYC)."]}